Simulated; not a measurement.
{"formula": "FrHgCmSe3", "space_group": "Cmcm", "property": "magnetic ground state among collinear orders", "method": {"name": "r²SCAN+rVV10", "program": "dft", "known_error": "On compounds of Ce, Yb and the actinides in our tests, it told rightly whether a magnet has a net moment or is an antiferromagnet in 29 of 41, and gave moments to 30 of 43 that have no magnetic order."}, "notes": ["The moments are spins alone, and a site's is that within a sphere whose radius is about 0.4 of its atom's shortest bond.", "The values with spin–orbit coupling rest on a further run, with no atom moved and the spins started along c. All the others leave it out.", "Nearly all the compounds of Cm and Fr from which the hull is built are copies of like elements' compounds, so a missing competing phase is likelier than usual.", "The gap in r²SCAN+rVV10 is typically 20 to 30% too narrow, by our tests.", "With spin–orbit coupling a gap in r²SCAN+rVV10 is usually too narrow, so it needn't be nearer the real one than the gap without."], "caution": "Some of these results are doubtful; see the notes after them.", "values": {"magnetic_order": "antiferromagnetic", "kind_of_order_is_decided_in_this_method": true, "net_moment_μB_per_formula_unit": 0.0, "site_moments_μB": {"Cm": [6.75, -6.75]}, "with_spin_orbit": {"sizes_of_spin_moments_μB": {"Cm": 6.59}}, "without_it_on_the_same_k_points": {"sizes_of_spin_moments_μB": {"Cm": 6.75}}, "list_of_orders": [{"order": "the ground state's order (spins opposed in all of the Cm–Cm pairs at 4.31 Å, all at 5.60 Å and half at 8.34 Å)", "energy_meV_per_magnetic_atom": -7.5}, {"order": "spins opposed in all of the Cm–Cm pairs at 4.31 Å, half at 5.60 Å and half at 8.34 Å", "energy_meV_per_magnetic_atom": -5.9}, {"order": "spins opposed in all of the Cm–Cm pairs at 4.31 Å, none at 5.60 Å and half at 8.34 Å", "energy_meV_per_magnetic_atom": -5.2}, {"order": "spins opposed in none of the Cm–Cm pairs at 4.31 Å, all at 5.60 Å and none at 8.34 Å", "energy_meV_per_magnetic_atom": -2.8}, {"order": "parallel spins", "energy_meV_per_magnetic_atom": 0}]}, "structure": {"cell": {"a": 4.309, "b": 16.11, "c": 11.194}, "sites": [["Fr", "4c", 0, 0.2575, 0.25], ["Hg", "4c", 0, 0.548, 0.25], ["Cm", "4a", 0, 0, 0], ["Se", "4c", 0, 0.9418, 0.25], ["Se", "8f", 0, 0.3781, 0.5434]], "relaxed_in": "r²SCAN+rVV10", "starting_structure": "a guess, made by putting other elements into another crystal's structure, with its cell estimated from like compounds, by learned potentials and a fit to DFT's volumes"}, "ground_state": {"method": "r²SCAN+rVV10", "program": "dft", "energy_above_hull_meV_per_atom": 0}, "notes_on_the_results": {"notes": ["By their coarse meshes of k-points, the list's energies can be several meV off.", "Spins are opposed in all of the Cm–Cm pairs at 4.31 Å and in all at 5.60 Å. The spins form alternating (112) layers, 3.3 Å apart. The pairs that Se bridges at over 140° are Cm–Se–Cm at 5.60 Å (143°), all opposed.", "This is the lowest state found from nine collinear starts. The list's distances and energies, per Cm, are from rougher runs with fewer k-points, on the structure relaxed from parallel spins. With the full k-points, and relaxed only where that promised a gain, this state lies 6.2 meV per Cm below parallel spins. Relaxing this order promised next to no gain, so its structure is the one to which the parallel start relaxed. The list leaves out further states, from −2.8 up.", "The ground state's band edges weren't searched for again with spin–orbit coupling, so its gap with that may be too wide."]}}